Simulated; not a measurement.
{"material": "Fm-3m K₂O(111) on Cmc2₁ Ag₅SbS₄(010)", "family": "junctions of semiconductors and insulators", "design": {"substrate": "Ag5SbS4", "film": "K2O", "fit": 1}, "method": "One abrupt interface between two stoichiometric slabs in vacuum, at 0 K, with the film strained to the substrate. Indices are on the axes of each space group's standard setting. Each crystal was relaxed beforehand in r²SCAN+rVV10 in VASP. The learned potential PET-MAD ranked its faces and endings, and with D3 chose the arrangement, and but for magnetic metals and some other magnets set the film's thinning and inner displacements and each slab's far face, which DFT holds as they are. r²SCAN+rVV10 in our DFT code (PAW, 480 eV, dipole correction) relaxed up to 6 Å on each side of the interface, and the same atoms of each slab alone, for up to three pairs of endings. The values are those of the pair with the highest work of separation less the cost of its two cuts, which is the potential's less what the bare slabs gain in DFT. Band edges are those of the unstrained bulk crystals in HSE06, plus any spin–orbit shift from r²SCAN in VASP, lined up by the atoms' potentials in each slab's middle, and followed to the interface along any field there.", "check_against_measurements": {"summary": "The valence offsets were compared with published measurements on 103 pairs, whatever face was measured, and the conduction offsets on 40, many of them derived from measured gaps. They were 0.91 and 0.93 eV off (root mean square). Half of the valence offsets were within 0.38 eV, but 19 missed by over 1 eV, and the worst by 3.9 eV. Sorted afterwards, those with a face that is said to be made neutral by a partly filled plane, or with a warning of a field, did no better than predicting no change, and those with a gap of over 6 eV were about 1.2 eV off. The work and the dipole are unchecked. About a fifth of the library was added after this comparison: most of its magnets, ordered alloys and semimetals, every crystal of over 24 atoms, and those with Pr, Nd or a noble gas.", "properties": {"valence offset": {"bar": "missed, with a mean error in a change of 0.92 eV, against a bar of 0.35 and 1.76 for predicting no change", "least_change_taken_as_resolved": "0.95 eV"}, "conduction offset": {"bar": "missed, with a mean error in a change of 0.70 eV, against a bar of 0.35 and 1.42 for predicting no change", "least_change_taken_as_resolved": "0.95 eV"}}}, "known_limit": "Our DFT code often warns that a k-mesh, which is shifted off Γ, lacks the crystal's symmetry. For 107 bulk crystals with that warning, the HSE06 gaps were within 0.1 eV of VASP's. Its effect on the slabs is untested.", "warnings": ["Nothing tests how far the two crystals would react in time, or whether this interface could be grown. Other faces, endings or oxygen contents can give very different values."], "caution": "Some of these results are doubtful; see the notes after them.", "substrate": {"formula": "Ag5SbS4", "space_group": "Cmc2_1", "lattice_lengths_A": [7.787, 12.319, 8.581], "face": "(010)", "cells_in_the_ending": 1, "outer_planes_before_relaxing": "S₂, Sb at 0.8 Å, Ag₃ at 1.3 Å, Ag₂ at 2.1 Å", "on_the_relaxed_bare_face": "each element's outermost atom lies at a depth of 0.0 Å for S, 0.7 Å for Sb and 1.2 Å for Ag", "hse06_gap_eV": 1.48, "r2scan_rvv10_gap_without_spin_orbit_coupling_eV": 1.01, "spin_orbit_coupling_included": true, "bare_ionisation_energy_eV": 6.3, "bare_electron_affinity_eV": 4.82}, "film": {"formula": "K2O", "space_group": "Fm-3m", "lattice_lengths_A": [6.331, 6.331, 6.331], "face": "(111)", "cells_in_the_ending": 1, "outer_planes_before_relaxing": "K, O at 0.9 Å, K at 1.8 Å", "on_the_relaxed_bare_face": "each element's outermost atom lies at a depth of 0.0 Å for K and 1.0 Å for O", "note": "The lattice lengths are the unstrained crystal's, and the bare levels the strained film's.", "hse06_gap_eV": 3.22, "r2scan_rvv10_gap_without_spin_orbit_coupling_eV": 2.21, "spin_orbit_coupling_included": false, "bare_ionisation_energy_eV": 2.63, "bare_electron_affinity_eV": -0.59}, "fit": "4 cells of K₂O(111) on 1 of Ag₅SbS₄(010), with [1-21] along [100], in 66.8 Å² and 140 atoms; the film is strained by +0.4% and −4.2% in the plane and +2.3% along its normal", "values": {"valence_offset_eV": 0.83, "conduction_offset_eV": 2.57, "work_of_separation_J_per_m2": 0.36, "shortest_distance_across_A": 3.11, "interface_dipole_eV": -2.84, "alignment": "staggered (type II), with the lower conduction edge in Ag₅SbS₄ and the higher valence edge in K₂O"}, "standard_errors": {"valence_offset_eV": 0.2, "conduction_offset_eV": 0.2, "interface_dipole_eV": 0.2}, "definitions": {"valence_offset_eV": "The film's valence edge less the substrate's.", "conduction_offset_eV": "The film's conduction edge less the substrate's.", "work_of_separation_J_per_m2": "The energy to part the interface into two relaxed slabs, with the film still strained.", "shortest_distance_across_A": "The shortest distance between an atom of the substrate and one of the film.", "interface_dipole_eV": "How far joining raises the film's levels against the substrate's, from where a common vacuum level puts them.", "standard_errors": "Rough allowances for tied endings, a field in a slab, charge in r²SCAN's bands or a semimetal's gap on the k-mesh. They aren't statistical, and leave out the method's own error."}, "search": ["the learned potential PET-MAD, with D3's dispersion, relaxed 32 placings, and has a work of separation of 0.56 J/m² for this one", "Ag₅SbS₄ ends, before relaxing and in one cell of its face, in S₂, Sb at 0.8 Å, Ag₃ at 1.3 Å, Ag₂ at 2.1 Å", "K₂O ends, before relaxing and in one cell of its face, in K, O at 0.9 Å, K at 1.8 Å"], "other_endings": [], "bonding": "shortest distance across 3.11 Å (K–S, the film's atom first); contacts within 1.17 times their covalent radii and 0.7 Å of both atoms' shortest: K–S 6.0 per nm² at 3.11–3.43 Å, K–Ag 1.5 per nm² at 3.72 Å, K–Sb 1.5 per nm² at 3.84 Å", "structure": {"cell_A": [[7.787, 0.0, 0.0], [0.0, 8.581, 0.0], [0.0, 0.0, 57.6]], "symbols": "S S Sb Ag Ag Ag Ag Ag S S S S Ag Ag Ag Ag Ag Sb S S S S Sb Ag Ag Ag Ag Ag S S S S Ag Ag Ag Ag Ag Sb S S S S Sb Ag Ag Ag Ag Ag S S S S Ag Ag Ag Ag Ag Sb S S S S Sb Ag Ag Ag Ag Ag S S S S Ag Ag Ag Ag Ag Sb S S K O K K O K K O K K O K K O K K O K K O K K O K K O K K O K K O K K O K K O K K O K K O K K O K K O K K O K K O K K O K", "substrate_atoms": 80, "positions_from_the_learned_potential_A": [[1.81, 5.19, 6.88], [5.96, 5.19, 6.9], [7.78, 3.81, 7.63], [3.88, 4.4, 8.09], [1.42, 7.13, 8.33], [6.36, 7.13, 8.33], [2.39, 1.2, 9.47], [5.39, 1.19, 9.47], [3.89, 7.45, 9.48], [7.79, 0.29, 9.53], [7.78, 4.6, 10.03], [3.89, 3.06, 10.17], [5.35, 5.65, 10.58], [2.44, 5.65, 10.57], [6.37, 3.01, 11.43], [1.41, 3.01, 11.44], [3.89, 8.3, 11.84], [7.79, 7.98, 11.92], [5.98, 0.87, 12.72], [1.81, 0.87, 12.72], [5.7, 5.16, 13.11], [2.09, 5.16, 13.11], [3.89, 3.68, 13.89], [0.0, 4.24, 14.21], [5.31, 7.24, 14.47], [2.47, 7.24, 14.47], [6.3, 1.4, 15.23], [1.48, 1.4, 15.23], [0.0, 7.35, 15.6], [3.89, 0.31, 15.81], [3.89, 4.6, 16.18], [0.0, 3.06, 16.39], [1.48, 5.69, 16.76], [6.3, 5.69, 16.76], [2.47, 2.94, 17.52], [5.31, 2.94, 17.52], [0.0, 8.53, 17.78], [3.89, 7.97, 18.11], [2.09, 0.87, 18.88], [5.7, 0.87, 18.88], [1.81, 5.16, 19.27], [5.98, 5.16, 19.27], [0.0, 3.68, 20.04], [3.89, 4.24, 20.37], [1.42, 7.24, 20.63], [6.37, 7.24, 20.63], [2.41, 1.4, 21.39], [5.38, 1.4, 21.39], [3.89, 7.35, 21.76], [0.0, 0.31, 21.97], [0.0, 4.6, 22.34], [3.89, 3.06, 22.55], [5.38, 5.69, 22.92], [2.41, 5.69, 22.92], [6.37, 2.94, 23.68], [1.42, 2.94, 23.68], [3.89, 8.53, 23.94], [0.0, 7.97, 24.26], [5.98, 0.87, 25.04], [1.81, 0.87, 25.04], [5.7, 5.16, 25.43], [2.09, 5.16, 25.43], [3.9, 3.7, 26.21], [0.01, 4.0, 26.33], [5.34, 7.33, 26.72], [2.52, 7.36, 26.61], [6.41, 1.46, 27.44], [1.5, 1.49, 27.5], [0.04, 7.36, 27.97], [3.9, 0.37, 28.13], [3.95, 4.58, 28.64], [7.79, 3.19, 28.75], [1.66, 5.63, 28.69], [6.34, 5.49, 28.66], [2.48, 2.94, 29.81], [5.35, 2.7, 29.78], [0.01, 0.22, 29.94], [3.74, 8.09, 30.44], [2.02, 1.03, 31.29], [5.69, 0.72, 31.29], [0.47, 3.88, 50.72], [1.74, 1.73, 49.63], [6.95, 1.73, 48.7], [1.69, 1.73, 46.85], [6.89, 1.74, 45.9], [0.39, 3.88, 44.98], [6.86, 1.74, 43.13], [0.38, 3.88, 42.19], [1.69, 1.74, 41.24], [0.37, 3.88, 39.39], [1.68, 1.73, 38.53], [6.87, 1.75, 37.52], [1.61, 1.69, 35.62], [6.88, 1.76, 34.89], [0.29, 3.77, 33.51], [0.47, 8.17, 50.72], [1.74, 6.02, 49.63], [6.95, 6.02, 48.7], [1.69, 6.02, 46.85], [6.89, 6.03, 45.9], [0.39, 8.17, 44.98], [6.86, 6.03, 43.13], [0.38, 8.17, 42.19], [1.69, 6.03, 41.24], [0.37, 8.17, 39.39], [1.65, 6.02, 38.52], [6.85, 6.03, 37.47], [1.56, 6.03, 35.58], [6.77, 6.0, 34.74], [0.14, 8.2, 33.55], [4.36, 6.02, 50.72], [5.63, 3.88, 49.63], [3.06, 3.88, 48.7], [5.59, 3.88, 46.85], [3.0, 3.88, 45.9], [4.29, 6.03, 44.98], [2.97, 3.88, 43.13], [4.28, 6.03, 42.19], [5.58, 3.88, 41.24], [4.26, 6.03, 39.39], [5.56, 3.89, 38.52], [2.95, 3.89, 37.47], [5.51, 3.88, 35.62], [2.89, 3.9, 34.77], [4.19, 6.05, 33.63], [4.36, 1.73, 50.72], [5.63, 8.17, 49.63], [3.06, 8.17, 48.7], [5.59, 8.17, 46.85], [3.0, 8.17, 45.9], [4.29, 1.74, 44.98], [2.97, 8.17, 43.13], [4.28, 1.74, 42.19], [5.58, 8.17, 41.24], [4.26, 1.74, 39.39], [5.57, 8.16, 38.52], [2.97, 8.15, 37.51], [5.51, 8.2, 35.62], [2.98, 8.12, 34.87], [4.07, 1.76, 33.69]], "relaxed_positions_A": [[1.81, 5.19, 6.88], [5.96, 5.19, 6.9], [7.78, 3.81, 7.63], [3.88, 4.4, 8.09], [1.42, 7.13, 8.33], [6.36, 7.13, 8.33], [2.39, 1.2, 9.47], [5.39, 1.19, 9.47], [3.89, 7.45, 9.48], [7.79, 0.29, 9.53], [7.78, 4.6, 10.03], [3.89, 3.06, 10.17], [5.35, 5.65, 10.58], [2.44, 5.65, 10.57], [6.37, 3.01, 11.43], [1.41, 3.01, 11.44], [3.89, 8.3, 11.84], [7.79, 7.98, 11.92], [5.98, 0.87, 12.72], [1.81, 0.87, 12.72], [5.7, 5.16, 13.11], [2.09, 5.16, 13.11], [3.89, 3.68, 13.89], [0.0, 4.24, 14.21], [5.31, 7.24, 14.47], [2.47, 7.24, 14.47], [6.3, 1.4, 15.23], [1.48, 1.4, 15.23], [0.0, 7.35, 15.6], [3.89, 0.31, 15.81], [3.89, 4.6, 16.18], [0.0, 3.06, 16.39], [1.48, 5.69, 16.76], [6.3, 5.69, 16.76], [2.47, 2.94, 17.52], [5.31, 2.94, 17.52], [0.0, 8.53, 17.78], [3.89, 7.97, 18.11], [2.09, 0.87, 18.88], [5.7, 0.87, 18.88], [1.81, 5.16, 19.27], [5.98, 5.16, 19.27], [0.0, 3.68, 20.04], [3.89, 4.24, 20.37], [1.42, 7.24, 20.63], [6.37, 7.24, 20.63], [2.41, 1.4, 21.39], [5.38, 1.4, 21.39], [3.89, 7.35, 21.76], [0.0, 0.31, 21.97], [0.0, 4.6, 22.34], [3.89, 3.06, 22.55], [5.38, 5.69, 22.92], [2.41, 5.69, 22.92], [6.37, 2.94, 23.68], [1.42, 2.94, 23.68], [3.89, 8.53, 23.94], [0.0, 7.97, 24.26], [5.98, 0.87, 25.04], [1.81, 0.87, 25.04], [5.7, 5.16, 25.43], [2.09, 5.16, 25.43], [3.9, 3.67, 26.25], [0.0, 4.01, 26.32], [5.36, 7.3, 26.75], [2.52, 7.32, 26.65], [6.37, 1.47, 27.47], [1.52, 1.49, 27.52], [0.04, 7.34, 27.98], [3.9, 0.35, 28.11], [3.96, 4.61, 28.64], [7.8, 3.19, 28.74], [1.62, 5.6, 28.74], [6.36, 5.48, 28.71], [2.54, 2.96, 29.84], [5.36, 2.79, 29.83], [0.01, 0.27, 29.91], [3.78, 8.09, 30.45], [2.03, 1.02, 31.23], [5.71, 0.77, 31.25], [0.46, 3.87, 50.73], [1.73, 1.73, 49.65], [6.94, 1.73, 48.71], [1.68, 1.73, 46.87], [6.88, 1.73, 45.92], [0.38, 3.88, 45.0], [6.85, 1.73, 43.15], [0.37, 3.88, 42.2], [1.68, 1.73, 41.25], [0.36, 3.88, 39.41], [1.67, 1.73, 38.5], [6.86, 1.74, 37.54], [1.6, 1.7, 35.65], [6.86, 1.76, 34.87], [0.28, 3.79, 33.56], [0.46, 8.16, 50.73], [1.73, 6.02, 49.65], [6.94, 6.02, 48.71], [1.68, 6.02, 46.87], [6.88, 6.02, 45.92], [0.38, 8.17, 45.0], [6.85, 6.02, 43.15], [0.37, 8.17, 42.2], [1.68, 6.02, 41.25], [0.36, 8.17, 39.41], [1.64, 6.02, 38.49], [6.85, 6.02, 37.49], [1.56, 6.03, 35.59], [6.79, 6.0, 34.74], [0.17, 8.2, 33.56], [4.35, 6.02, 50.73], [5.62, 3.87, 49.65], [3.04, 3.88, 48.71], [5.58, 3.87, 46.87], [2.98, 3.88, 45.92], [4.27, 6.02, 45.0], [2.95, 3.88, 43.15], [4.27, 6.02, 42.2], [5.57, 3.88, 41.25], [4.25, 6.02, 39.41], [5.55, 3.89, 38.49], [2.94, 3.89, 37.49], [5.5, 3.87, 35.64], [2.9, 3.9, 34.79], [4.19, 6.02, 33.66], [4.35, 1.73, 50.73], [5.62, 8.16, 49.65], [3.04, 8.17, 48.71], [5.58, 8.17, 46.87], [2.98, 8.17, 45.92], [4.27, 1.73, 45.0], [2.95, 8.17, 43.15], [4.27, 1.73, 42.2], [5.57, 8.17, 41.25], [4.25, 1.73, 39.41], [5.56, 8.16, 38.49], [2.96, 8.15, 37.52], [5.51, 8.18, 35.64], [2.96, 8.13, 34.84], [4.08, 1.76, 33.71]], "largest_force_eV_per_A": 0.028}, "notes_on_the_results": {"warnings": ["Alone, the slab of K₂O has states deep in its gap, as a face that isn't fully reconstructed does. Its bare levels, the dipole and the work may therefore be far from a real surface's, and so may the line-up where the crystals hardly bond.", "In r²SCAN's narrower gaps the two crystals' bands overlap, so charge that passes between them may make the offsets too small."]}, "run_times": ["structure search with the learned potential PET-MAD and D3 (140 atoms): 260 s on 16 vCPUs (AMD EPYC).", "r²SCAN+rVV10 potentials and edges of a bulk crystal in our DFT code, 2 runs (3 to 20 atoms): 8 to 12 s each on 16 vCPUs (AMD EPYC).", "HSE06 band edges of a bulk crystal in our DFT code (20 atoms): 11 s on 60 vCPUs (AMD EPYC).", "HSE06 band edges of a bulk crystal in our DFT code (3 atoms): 5 s on 16 vCPUs (AMD EPYC).", "r²SCAN+rVV10 relaxation of a slab in our DFT code, 3 runs (60 to 140 atoms): 58 to 1,127 s each on 16 vCPUs (AMD EPYC).", "r²SCAN+rVV10 single point of a slab in our DFT code, 3 runs (60 to 140 atoms): 71 to 1,634 s each on 16 vCPUs (AMD EPYC, Intel Xeon)."]}